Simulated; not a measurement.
{"material": "P-6m2 NbN(10-10) on I4/mmm CaO₂(001)", "family": "metals on semiconductors and insulators", "design": {"substrate": "CaO2", "film": "NbN P-6m2", "fit": 1}, "method": "One abrupt interface between two stoichiometric slabs in vacuum, at 0 K, with the film strained to the substrate. Indices are on the axes of each space group's standard setting. Each crystal was relaxed beforehand in r²SCAN+rVV10 in VASP. The learned potential PET-MAD ranked its faces and endings, and with D3 chose the arrangement, and but for magnetic metals and some other magnets set the film's thinning and inner displacements and each slab's far face, which DFT holds as they are. r²SCAN+rVV10 in our DFT code (PAW, 480 eV, dipole correction) relaxed up to 6 Å on each side of the interface, and the same atoms of each slab alone, for up to three pairs of endings. The values are those of the pair with the highest work of separation less the cost of its two cuts, which is the potential's less what the bare slabs gain in DFT. Band edges are those of the unstrained bulk crystals in HSE06, plus any spin–orbit shift from r²SCAN in VASP, lined up by the atoms' potentials in each slab's middle, and followed to the interface along any field there.", "check_against_measurements": {"summary": "The barriers were compared with published measurements on 249 pairs, whatever face was measured and with a pair's two barriers related by its measured gap, and were 0.45 eV off for electrons and 0.53 for holes (root mean square), with the largest misses on wide gaps. Their differences between two substrates under one metal beat predicting none, though for electrons only narrowly without the gaps of over 5 eV, but those between two metals on one substrate didn't: they were 0.44 eV off against 0.38, though 70% of those measured at 0.2 eV or more had the right sign. The works were compared with those of 62 pairs, mostly from liquid drops on ceramics or glass and then raised by 28% (the median by which the solid metals' calculated surface energies exceed their liquids' measured surface tensions), and were 0.76 J/m² too high on average, most of all on nitrides, SiC and diamond, and their differences were worse than predicting none (1.04 against 0.54 J/m²). The dipole is unchecked. Where two metals' barriers were calculated to differ by 0.65 eV or more, the measured difference was typically a third of that, so a ranking of metals is the calculation's, and may not hold in real contacts. The 25 electron barriers that were calculated at 0.6 eV or less, with 1.5 eV or more for holes, were 0.5 eV too low on average. About a fifth of the library was added after this comparison: most of its magnets, ordered alloys and semimetals, every crystal of over 24 atoms, and those with Pr, Nd or a noble gas. Eleven electron barriers with those metals, seven of them Cr's, were then 0.77 eV off, or 0.43 without Cr on BN, which was 2.2 eV too low. Three more were stopped unfinished.", "properties": {"electron barrier": {"bar": "missed, with an error in a change of substrate of 0.63 eV, against a bar of 0.40 and 1.31 for predicting no change", "least_change_taken_as_resolved": "0.65 eV"}, "hole barrier": {"bar": "missed, with an error in a change of substrate of 0.80 eV, against a bar of 0.40 and 1.71 for predicting no change", "least_change_taken_as_resolved": "0.8 eV"}}, "failed": {"a barrier's change between two metals on one substrate": "an error of 0.44 eV, against a bar of 0.40 and 0.38 for predicting no change", "work of separation": "an error in a change of 1.04 J/m², against a bar of 0.45 and 0.54 for predicting no change"}}, "warnings": ["Nothing tests how far the two crystals would react in time, or whether this interface could be grown. Other faces, endings or oxygen contents can give very different values."], "caution": "Some of these results are doubtful; see the notes after them.", "substrate": {"formula": "CaO2", "space_group": "I4/mmm", "lattice_lengths_A": [3.273, 3.273, 6.634], "face": "(001)", "cells_in_the_ending": 1, "outer_planes_before_relaxing": "O, Ca at 0.8 Å, O at 1.5 Å", "on_the_relaxed_bare_face": "each element's outermost atom lies at a depth of 0.0 Å for O and 0.8 Å for Ca", "hse06_gap_eV": 5.11, "r2scan_rvv10_gap_without_spin_orbit_coupling_eV": 3.51, "spin_orbit_coupling_included": false, "bare_ionisation_energy_eV": 6.44, "bare_electron_affinity_eV": 1.33}, "film": {"formula": "NbN", "space_group": "P-6m2", "lattice_lengths_A": [2.948, 2.948, 2.873], "face": "(10-10)", "cells_in_the_ending": 1, "outer_planes_before_relaxing": "N, Nb at 0.9 Å, N at 2.6 Å", "on_the_relaxed_bare_face": "each element's outermost atom lies at a depth of 0.0 Å for N and 0.6 Å for Nb", "note": "The lattice lengths are the unstrained crystal's, and the bare levels the strained film's.", "bare_work_function_eV": 5.53}, "fit": "5 cells of NbN(10-10) on 4 of CaO₂(001), with [2-423] along [100], in 42.9 Å² and 122 atoms; the film is strained by +1.9% and −0.7% in the plane and −0.2% along its normal", "values": {"electron_barrier_eV": 3.91, "hole_barrier_eV": 1.2, "work_of_separation_J_per_m2": 0.5, "shortest_distance_across_A": 2.66, "interface_dipole_eV": 0.29}, "standard_errors": {}, "definitions": {"electron_barrier_eV": "The substrate's conduction edge less the Fermi level.", "hole_barrier_eV": "The Fermi level less the substrate's valence edge.", "work_of_separation_J_per_m2": "The energy to part the interface into two relaxed slabs, with the film still strained.", "shortest_distance_across_A": "The shortest distance between an atom of the substrate and one of the film.", "interface_dipole_eV": "How far joining raises the film's levels against the substrate's, from where a common vacuum level puts them."}, "search": ["the learned potential PET-MAD, with D3's dispersion, relaxed 32 placings, and has a work of separation of 0.51 J/m² for this one", "CaO₂ ends, before relaxing and in one cell of its face, in O, Ca at 0.8 Å, O at 1.5 Å", "NbN ends, before relaxing and in one cell of its face, in N, Nb at 0.9 Å, N at 2.6 Å"], "other_endings": [], "bonding": "shortest distance across 2.66 Å (N–O, the film's atom first); contacts within 1.17 times their covalent radii and 0.7 Å of both atoms' shortest: Nb–Ca 2.3 per nm² at 3.96 Å", "structure": {"cell_A": [[6.546, 0.0, 0.0], [0.0, 6.546, 0.0], [0.0, 0.0, 44.8]], "symbols": "O Ca O O Ca O O Ca O O Ca O O Ca O O Ca O O Ca O O Ca O O Ca O O Ca O O Ca O O Ca O O Ca O O Ca O O Ca O O Ca O O Ca O O Ca O O Ca O O Ca O O Ca O O Ca O O Ca O O Ca O Nb N Nb N Nb N Nb N Nb N Nb N Nb N Nb N Nb N Nb N Nb N Nb N Nb N Nb N Nb N Nb N Nb N Nb N Nb N Nb N Nb N Nb N Nb N Nb N Nb N", "substrate_atoms": 72, "positions_from_the_learned_potential_A": [[6.54, 6.54, 6.71], [1.63, 1.63, 7.53], [6.55, 6.54, 8.22], [1.62, 1.64, 10.07], [6.54, 0.0, 10.83], [1.64, 1.64, 11.57], [0.0, 0.0, 13.38], [1.64, 1.64, 14.13], [0.0, 0.0, 14.88], [1.64, 1.64, 16.7], [0.0, 0.0, 17.45], [1.64, 1.64, 18.2], [0.0, 0.0, 20.01], [1.65, 1.61, 20.77], [0.0, 6.5, 21.51], [1.6, 1.55, 23.35], [0.0, 6.54, 24.0], [1.67, 1.71, 24.85], [6.54, 3.26, 6.71], [1.63, 4.9, 7.53], [6.55, 3.27, 8.22], [1.62, 4.91, 10.07], [6.54, 3.27, 10.83], [1.64, 4.91, 11.57], [0.0, 3.27, 13.38], [1.64, 4.91, 14.13], [0.0, 3.27, 14.88], [1.64, 4.91, 16.7], [0.0, 3.27, 17.45], [1.64, 4.91, 18.2], [0.0, 3.27, 20.01], [1.64, 4.9, 20.75], [0.01, 3.23, 21.51], [1.73, 4.89, 23.35], [6.54, 3.27, 23.98], [1.55, 4.92, 24.85], [3.27, 6.54, 6.71], [4.91, 1.63, 7.53], [3.27, 6.54, 8.22], [4.9, 1.64, 10.07], [3.26, 0.0, 10.83], [4.91, 1.64, 11.57], [3.27, 0.0, 13.38], [4.91, 1.64, 14.13], [3.27, 0.0, 14.88], [4.91, 1.64, 16.7], [3.27, 0.0, 17.45], [4.91, 1.64, 18.2], [3.27, 0.0, 20.01], [4.9, 1.61, 20.75], [3.28, 6.5, 21.51], [4.81, 1.66, 23.36], [3.27, 6.54, 24.35], [5.0, 1.6, 24.85], [3.27, 3.26, 6.71], [4.91, 4.9, 7.53], [3.27, 3.27, 8.22], [4.9, 4.91, 10.07], [3.26, 3.27, 10.83], [4.91, 4.91, 11.57], [3.27, 3.27, 13.38], [4.91, 4.91, 14.13], [3.27, 3.27, 14.88], [4.91, 4.91, 16.7], [3.27, 3.27, 17.45], [4.91, 4.91, 18.2], [3.27, 3.27, 20.01], [4.9, 4.9, 20.76], [3.29, 3.23, 21.51], [4.94, 5.0, 23.35], [3.27, 3.27, 24.0], [4.88, 4.81, 24.84], [6.54, 3.27, 38.09], [0.64, 5.23, 37.26], [1.3, 3.92, 35.58], [1.95, 5.89, 34.72], [6.54, 3.27, 33.02], [0.65, 5.23, 32.18], [1.3, 3.92, 30.47], [1.96, 5.89, 29.62], [2.6, 4.58, 27.87], [0.63, 5.24, 27.29], [3.92, 1.96, 38.09], [4.57, 3.92, 37.26], [5.23, 2.61, 35.58], [5.88, 4.58, 34.72], [3.92, 1.96, 33.02], [4.58, 3.92, 32.18], [5.23, 2.61, 30.47], [5.88, 4.58, 29.64], [6.54, 3.27, 27.89], [4.57, 3.91, 27.29], [1.3, 0.65, 38.09], [1.95, 2.61, 37.26], [2.61, 1.3, 35.58], [3.26, 3.27, 34.72], [1.3, 0.65, 33.02], [1.96, 2.62, 32.18], [2.61, 1.3, 30.47], [3.27, 3.27, 29.64], [3.93, 1.96, 27.87], [1.96, 2.63, 27.29], [5.23, 5.89, 38.09], [5.88, 1.31, 37.26], [6.54, 6.54, 35.58], [0.64, 1.96, 34.72], [5.23, 5.89, 33.02], [5.89, 1.31, 32.18], [6.54, 6.54, 30.47], [0.65, 1.96, 29.64], [1.3, 0.66, 27.87], [5.9, 1.3, 27.29], [2.61, 4.58, 38.09], [3.26, 6.54, 37.26], [3.92, 5.23, 35.58], [4.57, 0.65, 34.72], [2.61, 4.58, 33.02], [3.27, 6.54, 32.18], [3.92, 5.23, 30.47], [4.57, 0.65, 29.62], [5.23, 5.88, 27.87], [3.26, 6.54, 27.19]], "relaxed_positions_A": [[6.54, 6.54, 6.71], [1.63, 1.63, 7.53], [6.55, 6.54, 8.22], [1.62, 1.64, 10.07], [6.54, 0.0, 10.83], [1.64, 1.64, 11.57], [0.0, 0.0, 13.38], [1.64, 1.64, 14.13], [0.0, 0.0, 14.88], [1.64, 1.64, 16.7], [0.0, 0.0, 17.45], [1.64, 1.64, 18.2], [0.0, 0.0, 20.01], [1.65, 1.62, 20.77], [0.0, 6.51, 21.5], [1.61, 1.53, 23.33], [0.0, 6.54, 23.98], [1.66, 1.73, 24.82], [6.54, 3.26, 6.71], [1.63, 4.9, 7.53], [6.55, 3.27, 8.22], [1.62, 4.91, 10.07], [6.54, 3.27, 10.83], [1.64, 4.91, 11.57], [0.0, 3.27, 13.38], [1.64, 4.91, 14.13], [0.0, 3.27, 14.88], [1.64, 4.91, 16.7], [0.0, 3.27, 17.45], [1.64, 4.91, 18.2], [0.0, 3.27, 20.01], [1.64, 4.91, 20.77], [0.0, 3.24, 21.5], [1.73, 4.86, 23.33], [6.55, 3.27, 23.92], [1.54, 4.94, 24.82], [3.27, 6.54, 6.71], [4.91, 1.63, 7.53], [3.27, 6.54, 8.22], [4.9, 1.64, 10.07], [3.26, 0.0, 10.83], [4.91, 1.64, 11.57], [3.27, 0.0, 13.38], [4.91, 1.64, 14.13], [3.27, 0.0, 14.88], [4.91, 1.64, 16.7], [3.27, 0.0, 17.45], [4.91, 1.64, 18.2], [3.27, 0.0, 20.01], [4.91, 1.61, 20.77], [3.28, 6.52, 21.5], [4.81, 1.67, 23.33], [3.27, 6.54, 24.27], [5.0, 1.59, 24.82], [3.27, 3.26, 6.71], [4.91, 4.9, 7.53], [3.27, 3.27, 8.22], [4.9, 4.91, 10.07], [3.26, 3.27, 10.83], [4.91, 4.91, 11.57], [3.27, 3.27, 13.38], [4.91, 4.91, 14.13], [3.27, 3.27, 14.88], [4.91, 4.91, 16.7], [3.27, 3.27, 17.45], [4.91, 4.91, 18.2], [3.27, 3.27, 20.01], [4.9, 4.9, 20.77], [3.28, 3.24, 21.5], [4.94, 5.01, 23.33], [3.27, 3.27, 23.99], [4.88, 4.8, 24.82], [6.54, 3.27, 38.09], [0.64, 5.23, 37.26], [1.3, 3.92, 35.58], [1.95, 5.89, 34.72], [6.54, 3.27, 33.02], [0.65, 5.23, 32.18], [1.3, 3.92, 30.47], [1.96, 5.89, 29.62], [2.61, 4.58, 27.86], [0.63, 5.24, 27.3], [3.92, 1.96, 38.09], [4.57, 3.92, 37.26], [5.23, 2.61, 35.58], [5.88, 4.58, 34.72], [3.92, 1.96, 33.02], [4.58, 3.92, 32.18], [5.23, 2.61, 30.47], [5.88, 4.58, 29.64], [6.54, 3.27, 27.89], [4.57, 3.91, 27.31], [1.3, 0.65, 38.09], [1.95, 2.61, 37.26], [2.61, 1.3, 35.58], [3.26, 3.27, 34.72], [1.3, 0.65, 33.02], [1.96, 2.61, 32.18], [2.61, 1.3, 30.47], [3.27, 3.27, 29.64], [3.92, 1.96, 27.86], [1.96, 2.63, 27.31], [5.23, 5.89, 38.09], [5.88, 1.3, 37.26], [6.54, 6.54, 35.58], [0.64, 1.96, 34.72], [5.23, 5.89, 33.02], [5.89, 1.3, 32.18], [6.54, 6.54, 30.47], [0.65, 1.96, 29.64], [1.3, 0.65, 27.86], [5.9, 1.3, 27.3], [2.61, 4.58, 38.09], [3.26, 6.54, 37.26], [3.92, 5.23, 35.58], [4.57, 0.65, 34.72], [2.61, 4.58, 33.02], [3.27, 6.54, 32.18], [3.92, 5.23, 30.47], [4.57, 0.65, 29.62], [5.23, 5.88, 27.86], [3.27, 6.54, 27.22]], "largest_force_eV_per_A": 0.036}, "notes_on_the_results": {"known_limit": "Against measurements of liquid metals on crystals with a gap, this method's works of separation did worse than predicting no change. They are those of ideal, clean faces, and can be many times the measured ones, above all on diamond, SiC and nitrides. Our DFT code often warns that a k-mesh, which is shifted off Γ, lacks the crystal's symmetry. For 107 bulk crystals with that warning, the HSE06 gaps were within 0.1 eV of VASP's. Its effect on the slabs is untested. "}, "run_times": ["structure search with the learned potential PET-MAD and D3 (122 atoms): 284 s on 16 vCPUs (AMD EPYC).", "r²SCAN+rVV10 potentials and edges of a bulk crystal in our DFT code (3 atoms): 4 s on 16 vCPUs (AMD EPYC).", "HSE06 band edges of a bulk crystal in our DFT code (3 atoms): 6 s on 16 vCPUs (AMD EPYC).", "r²SCAN+rVV10 relaxation of a slab in our DFT code, 3 runs (50 to 122 atoms): 49 to 448 s each on 16 vCPUs (AMD EPYC).", "r²SCAN+rVV10 single point of a slab in our DFT code, 3 runs (50 to 122 atoms): 45 to 926 s each on 16 vCPUs (AMD EPYC)."]}